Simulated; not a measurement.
{"formula": "KGaH2", "space_group": "Pnma", "property": "Bader charges", "method": {"name": "r²SCAN, with Bader's analysis of the density", "program": "our DFT code", "known_error": "In our tests on over 100 crystals, our DFT code's and VASP's mean charges of an element differed by 0.01 e in the median, and by about 0.3 e at most, in perchlorates, where our DFT code's match a calculation with all the electrons."}, "notes": ["A Bader charge is not an oxidation state: in a salt it's usually smaller, and in an alloy it also counts how the atoms share the space.", "Our own script averages the atoms' charges, and gives any maximum of the density on a bond between two like atoms of a non-metal or metalloid to those atoms.", "The remaining notes are on the crystal's structure and ground state.", "The gap in r²SCAN is typically 20 to 30% too narrow, by our tests."], "structure": {"cell": {"a": 7.185, "b": 4.427, "c": 8.944}, "sites": [["K", "4c", 0.1245, 0.25, 0.1721], ["Ga", "4c", 0.065, 0.25, 0.538], ["H", "4c", 0.1007, 0.25, 0.7191], ["H", "4c", 0.2865, 0.25, 0.4852]], "relaxed_in": "r²SCAN", "starting_structure": "a guess, made by putting other elements into another crystal's structure, and relaxing or resizing it with learned potentials"}, "values": {"mean_charges_e": {"K": 0.81, "Ga": 0.25, "H": -0.53}, "mean_basin_volumes_Å3": {"K": 22.1, "Ga": 21.2, "H": 13.9}}, "ground_state": {"method": "r²SCAN", "program": "our DFT code", "energy_above_hull_meV_per_atom": 0, "magnetic_order": "none"}, "run_times": {"this_property": ["Our DFT code, r²SCAN single point with Bader charges (16 atoms, 144 k-points): 23 s on 4 vCPUs (Intel Xeon)."]}}